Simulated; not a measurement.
{"formula": "Ce2EuSi2S8", "space_group": "Cc", "property": "effective masses", "method": {"name": "r²SCAN without spin–orbit coupling or phonons, as the bare bands' conductivity masses, averaged over each edge's carriers at 300 K", "program": "The DFT code and BoltzTraP2 26.3.1"}, "notes": ["A carrier's mass is the harmonic mean over directions.", "The distance to the next band is the least at one k-point, among the states within 0.1 eV of the edge.", "A density-of-states mass is that of one band with both spins which would hold as many carriers.", "Spin–orbit coupling on its heavy atoms can change the masses markedly.", "The moments are held in their order, which a real crystal may have lost at 300 K. Another order, even of nearly the same energy, can halve or double a heavy mass.", "Values are capped at 50 mₑ. A heavier mass is only rough, and the interpolation's noise can make it far too light.", "r²SCAN puts europium's filled 4f states too high, so the holes here may be theirs where a real crystal's aren't.", "Coordinates of k are in the reciprocal axes of the conventional cell.", "The remaining notes are on the crystal's structure and ground state.", "r²SCAN leaves the 4f electron of trivalent Ce at the Fermi level, which can make an insulator a metal. A partly filled 4f shell has several states in r²SCAN, and a calculation can end in one that is up to 0.1 eV per atom above the lowest. r²SCAN can make the volume of a compound of divalent Eu 5% too small.", "r²SCAN puts europium's filled 4f states too high, so the real gap may be much wider than r²SCAN's.", "r²SCAN can choose the wrong magnetic order, or give one to a crystal that really has none."], "caution": "Some of these results are doubtful; see the notes after them.", "values": {"electron_mass_mₑ": "over 50", "electron_masses_by_direction_mₑ": {"at 16° from [10−1]": "over 50", "at 10° from [101]": "over 50", "along b": "over 50"}, "electron_density_of_states_mass_mₑ": 24, "effective_density_of_conduction_states_at_300_K_per_cm3": 2.9e+21, "conduction_bottom_at": "near k = (0.17, 0.17, −0.47)", "distance_to_the_next_conduction_band_of_its_spin_eV": 0.0, "distance_to_the_conduction_bottom_of_the_other_spin_eV": 0.81, "hole_mass_mₑ": "over 50", "hole_masses_by_direction_mₑ": {"at 3° from c": "over 50", "at 3° from the normal to the bc plane": "over 50", "along b": "over 50"}, "hole_density_of_states_mass_mₑ": 25, "effective_density_of_valence_states_at_300_K_per_cm3": 3.1e+21, "valence_top_at": "zone-boundary point k = (0.5, 0.5, 0)", "distance_to_the_next_valence_band_of_its_spin_eV": 0.0, "distance_to_the_valence_top_of_the_other_spin_eV": 2.19}, "structure": {"cell": {"a": 15.604, "b": 9.088, "c": 10.298, "beta": 119.71}, "sites": [["Ce", "4a", 0, 0.0628, 0], ["Ce", "4a", 0.1561, 0.4056, 0.5034], ["Eu", "4a", 0.3368, 0.0834, 0.0082], ["Si", "4a", 0.0897, 0.2556, 0.7754], ["Si", "4a", 0.4099, 0.2567, 0.7319], ["S", "4a", 0.0549, 0.1585, 0.3091], ["S", "4a", 0.0866, 0.4757, 0.7043], ["S", "4a", 0.1639, 0.1251, 0.6904], ["S", "4a", 0.1648, 0.2532, 0.014], ["S", "4a", 0.3312, 0.2581, 0.4933], ["S", "4a", 0.3324, 0.3955, 0.8039], ["S", "4a", 0.425, 0.0437, 0.8206], ["S", "4a", 0.4466, 0.331, 0.1941]], "relaxed_in": "r²SCAN", "starting_structure": "a guess, made by putting other elements into another crystal's structure, and relaxing or resizing it with learned potentials"}, "ground_state": {"method": "r²SCAN", "program": "dft", "energy_above_hull_meV_per_atom": 0, "magnetic_order": "ferromagnetic"}, "notes_on_the_results": {"notes": ["Electrons, whose edge lies at a point near k = (0.17, 0.17, −0.47): 100 mₑ at 16° from [10−1], 140 at 10° from [101] and 200 along b, with a harmonic mean of 140. Their density-of-states mass, that of one band with both spins which would hold as many carriers as all their valleys do, is 23.6 mₑ. At the edge's own wavevector, the next band of its spin lies 0.01 eV higher. Among the states within 0.1 eV of the edge, that vertical distance falls to zero. The other spin's edge lies about 0.81 eV higher.", "Holes, whose edge lies at the zone-boundary point k = (0.5, 0.5, 0): 220 mₑ at 3° from c, 1300 at 3° from the normal to the bc plane and 1900 along b, with a harmonic mean of 520. Their density-of-states mass, that of one band with both spins which would hold as many carriers as all their valleys do, is 24.7 mₑ. At the edge's own wavevector, the next band of its spin lies 0.02 eV lower. Among the states within 0.1 eV of the edge, that vertical distance falls to zero. The other spin's edge lies about 2.19 eV lower.", "HSE06 puts the conduction bottom near k = (0, 0.5, 0), so the electrons' masses may differ from these.", "HSE06 puts the valence top near k = (0, 0.5, 0), so the holes' masses may differ from these.", "The gap of these bands, 0.12 eV, is well under HSE06's, 2.40, so their edges may be other states than the real ones, or have other shapes.", "The conduction band may be cerium's 4f, which r²SCAN misplaces."], "on_the_method": {"known_error": "We have no test on magnets or on bands as narrow as its electrons' and holes', whose masses depend strongly on the functional, and whose real carriers often hop as small polarons."}}, "run_times": {"this_property": ["r²SCAN single point with band energies, 5 runs (26 atoms, 144 k-points, spin-polarised): from 22 min (bands at 28 k-points) to 25 min (bands at 320 k-points) on 32 vCPUs (Intel Xeon), summing to 1.9 h.", "BoltzTraP2, band interpolation and Boltzmann transport (26 atoms, 26 bands, 28 irreducible k-points): 6 s on 4 vCPUs (Intel Xeon).", "Together these used 62 vCPU-hours."]}}